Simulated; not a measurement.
{"property": "local vibrational modes of a defect", "host": "polar orthorhombic HfO₂", "formula": "HfO2", "defect": "Zr on a site of Hf paired with an interstitial H", "symbol": "Zr_Hf–H_i", "charge": "-1", "space_group_of_the_host": "Pca2_1", "series": ["Local modes of an interstitial H paired with another defect, in polar orthorhombic HfO₂", "Local modes of Zr_Hf–H_i in polar orthorhombic HfO₂, by charge", "Local modes of Zr_Hf–H_i(-1) across hosts"], "method": "Every value is calculated by DFT, and not measured, in the plane-wave PAW program VASP 6.6.1, and is in the meta-GGA r²SCAN unless it's under another method's name. The cell has 96 sites, on the lattice of r²SCAN in our DFT code, with one mean-value k-point, a cutoff of 500 eV and the PAW files H_GW, Hf_sv_GW, O_GW_new and Zr_sv_GW. Its charge has a uniform background, and its forces no correction for that. Each run began with a rough one in PBEsol, from neutral atoms, whose mismatch in charge can set off a BRMIX warning there. The form and spin that it starts from were the lowest at this charge in HSE06, in a search of many sites, shapes and spins in our DFT code, on an earlier build, in which this charge is stable for some Fermi levels. That leaves out states whose carrier spreads into the host's bands. Such a search misses a lower form in about 4% of cases. r²SCAN relaxed that start, and moved the light atom (H#1) by ±0.02 Å along three axes. The other force constants began as the perfect supercell's in r²SCAN, with guessed springs for new bonds. Those that a local mode needs were then calculated, by further moves along it, until at least 95% of it lay along calculated moves. That analysis is by our own code. To compare methods, the screened hybrid HSE06 and the GGAs PBEsol and RPBE were each set to relax the defect in that cell, and to move it there along the highest of those modes, up to three (only the highest of a degenerate set), allowing for a small change in their shape. All keep that one lattice. Each method's own would change its values. There is no dispersion term, spin–orbit coupling, temperature or zero-point expansion of the lattice.", "lab_check": "For modes of H, r²SCAN passed a check against 43 measured lines, mostly stretches, in Si, Ge, III–V and II–VI compounds and oxides. Taking the anharmonic fundamental where one is given, it was 3.3% off on average and 12% at worst, and its changes between defects in one host were 15% off, with the right sign in all 61 that were over 3%. Ten of those stretches have only a harmonic value, which was 5% too high on average. With the same anharmonic shifts, HSE06 was about 4% off (mostly too high), PBEsol 6% (mostly too low) and RPBE 3%. Over both H and heavier atoms, 45 isotope shifts were 4.6% off. Most of the measured lines were read in abstracts, reviews and tables, and no mode in a gap of the host's bands was among them.", "known_error": "In 95 defects in oxides, nitrides and other crystals with wide gaps, a cell of about twice this size changed local modes by 0.5% on average and 2.6% at most, but for one that relaxed otherwise. A 2×2×2 k-mesh changed those of about 120 defects by 0.2% on average and 3% at most. Harder PAW files at 950 eV changed 115 defects' modes by 0.5% on average and 7% at most. Moving every atom changed three defects' by at most 0.2%. A mode near a band's edge can count as local in one cell and not in another, and one can be missed if it's weakly localised, above all in a gap, or if it lies mostly on a displaced neighbour. Under 1,000 cm⁻¹ HSE06's values, which come from its forces, are now and then rough. ", "definitions": "A local mode here lies outside the perfect crystal's phonon bands (over 1% above their top, or in a gap and 2.5% clear of them), and has at least 30% of its kinetic energy on the light atoms and their neighbours. The defect's other atoms may have modes of their own, which are given apart, and only where they were calculated and lie over 2% above the bands. The point group is that of the atoms within about 3 Å of the defect, to 0.05 Å. Modes that it makes degenerate are given as one, at their mean, since the cell's shape and its k-points can split them, and can lower the point group too. Wavenumbers are harmonic unless they're called anharmonic, and are for each element's commonest isotope. Whether a mode shows in infrared absorption or Raman scattering isn't calculated. A light atom's force constants and own wavenumbers are with every other atom held, along its three principal axes, and aren't lines of a spectrum. Its quartiles are those of the wavenumbers among which its kinetic energy along that axis is shared once all atoms move. Inside the host's bands these are rough, since they rest mostly on the perfect crystal's force constants, and are no sharp lines. A small v is a vacancy.", "structure_in_r²SCAN": {"shape": "One H lies between the sites, with 1 Hf at 1.95 Å, 1 Zr at 1.99 Å and 4 O at 2.10 to 2.29 Å. One Zr lies on a 7-fold site of Hf, with 1 H at 1.99 Å and 7 O at 2.09 to 2.40 Å. Those two atoms are 1.99 Å apart. Of the host's other atoms, these have drawn together: Hf–O from 3.25 to 2.59 Å.", "point_group": "C1", "atoms_Å": {"H#1": "0.000 0.000 0.000", "Hf#2": "-0.187 -0.162 1.935", "Zr#3": "1.937 -0.091 -0.446", "O#4": "0.521 1.204 -1.642", "O#5": "0.949 -1.724 0.825", "O#6": "-1.818 -1.155 0.759", "O#7": "1.599 0.836 1.407", "O#8": "-1.070 1.613 1.333", "Hf#9": "-0.537 -2.407 -0.509"}, "largest_force_left_eV/Å": 0.01}, "electrons_in_r²SCAN": {"net_spin_μB": 0, "least_gap_within_one_spin_at_the_k_point_eV": 4.04, "energies_of_other_net_spins_above_it_unrelaxed_eV": {"2 μB": 4.1}}, "top_of_the_host's_phonon_bands_in_r²SCAN": "786 cm⁻¹, from the force constants of a perfect cell of 144 sites. Those lack the long-range field of the longest longitudinal optical waves, which may lie higher, or in a gap. Without that field a gap among the optical bands can also close, and a mode in it then isn't listed.", "local_modes": [{"r²SCAN_wavenumber_cm⁻¹": 1570, "degeneracy": 1, "lies": "100% above the host's phonon bands", "shares_of_its_kinetic_energy": {"H#1": 0.98}, "moves_for_a_longest_of_1": {"H#1": "-0.19 -0.38 0.91"}, "changes_of_bonds_with_those_moves": {"H#1–Hf#2": -0.95, "H#1–Zr#3": 0.38, "H#1–O#4": 0.99, "H#1–O#5": -0.58, "H#1–O#6": -0.65, "H#1–O#7": -0.29, "H#1–O#8": -0.35, "H#1–Hf#9": -0.22}, "isotopes_in_r²SCAN": [{"change": "D in place of H at H#1", "wavenumber_cm⁻¹": 1121, "shift_cm⁻¹": -448.4, "ratio_of_H's_to_D's": 1.4}], "by_method_cm⁻¹": {"r²SCAN": 1570, "HSE06": 1565, "PBEsol": 1504, "RPBE": 1556}, "methods'_range_as_%_of_their_mean": 4.3}, {"r²SCAN_wavenumber_cm⁻¹": 1345, "degeneracy": 1, "lies": "71% above the host's phonon bands", "shares_of_its_kinetic_energy": {"H#1": 0.97}, "moves_for_a_longest_of_1": {"H#1": "-0.96 0.27 -0.09"}, "changes_of_bonds_with_those_moves": {"H#1–Zr#3": 0.93, "H#1–O#5": 0.71, "H#1–O#6": -0.61, "H#1–O#7": 0.64, "H#1–O#8": -0.59}, "isotopes_in_r²SCAN": [{"change": "D in place of H at H#1", "wavenumber_cm⁻¹": 970, "shift_cm⁻¹": -374.6, "ratio_of_H's_to_D's": 1.386}], "by_method_cm⁻¹": {"r²SCAN": 1345, "HSE06": 1353, "PBEsol": 1302, "RPBE": 1323}, "methods'_range_as_%_of_their_mean": 3.9}, {"r²SCAN_wavenumber_cm⁻¹": 1110, "degeneracy": 1, "lies": "41% above the host's phonon bands", "shares_of_its_kinetic_energy": {"H#1": 0.89, "O#5": 0.04, "O#7": 0.03}, "moves_for_a_longest_of_1": {"H#1": "0.22 0.88 0.42", "O#5": "0.03 -0.02 0.04"}, "changes_of_bonds_with_those_moves": {"H#1–Hf#2": -0.32, "H#1–O#4": -0.24, "H#1–O#5": 0.5, "H#1–O#6": 0.5, "H#1–O#7": -0.78, "H#1–O#8": -0.77, "H#1–Hf#9": 0.97}, "isotopes_in_r²SCAN": [{"change": "D in place of H at H#1", "wavenumber_cm⁻¹": 842, "shift_cm⁻¹": -267.9, "ratio_of_H's_to_D's": 1.318}], "by_method_cm⁻¹": {"r²SCAN": 1110, "HSE06": 1119, "PBEsol": 1046, "RPBE": 1067}, "methods'_range_as_%_of_their_mean": 6.7}], "light_atoms_in_r²SCAN": [{"atom": "H#1", "neighbours_Å": {"Hf#2": 1.95, "Zr#3": 1.99, "O#4": 2.101, "O#5": 2.133, "O#6": 2.283, "O#7": 2.288, "O#8": 2.35, "Hf#9": 2.519}, "principal_axes": [{"axis": "-0.19 -0.37 0.91", "force_constant_eV/Å²": 8.98, "own_wavenumber_cm⁻¹": 1557, "quartiles_cm⁻¹": [1570, 1570, 1570]}, {"axis": "0.96 -0.26 0.10", "force_constant_eV/Å²": 6.51, "own_wavenumber_cm⁻¹": 1326, "quartiles_cm⁻¹": [1350, 1350, 1350]}, {"axis": "-0.20 -0.89 -0.41", "force_constant_eV/Å²": 4.19, "own_wavenumber_cm⁻¹": 1063, "quartiles_cm⁻¹": [1110, 1110, 1110]}], "harmonic_zero_point_energy_saved_by_D_meV": 71}], "bonds_by_method_Å": {"H#1–Hf#2": {"r²SCAN": 1.95, "HSE06": 1.954, "PBEsol": 1.972, "RPBE": 1.956}}, "host_crystal": {"primitive_cell_Å": ["0.0000 5.0301 0.0000", "0.0000 0.0000 5.0588", "5.2461 0.0000 0.0000"], "supercell_matrices": {"96 sites": [[0, 0, 2], [1, 2, 0], [-2, 0, 1]]}}, "run_times": ["r²SCAN relaxation, force constants and local modes, in VASP, in the small cell (97 atoms): 2,472 s on 16 vCPUs (AMD EPYC).", "HSE06 relaxation and displacements, in VASP, in the small cell (97 atoms): 5,100 s on 32 vCPUs (AMD EPYC).", "PBEsol relaxation and displacements, in VASP, in the small cell (97 atoms): 714 s on 16 vCPUs (Intel Xeon).", "RPBE relaxation and displacements, in VASP, in the small cell (97 atoms): 1,173 s on 16 vCPUs (AMD EPYC).", "r²SCAN single point at another spin, in VASP, in the small cell (97 atoms): 322 s on 32 vCPUs (AMD EPYC)."]}